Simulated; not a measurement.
{"material": "I-42d AgInSe₂(103) on Cmcm CaSO₄(001)", "family": "junctions of semiconductors and insulators", "design": {"substrate": "CaSO4", "film": "AgInSe2", "fit": 1}, "method": "One abrupt interface between two stoichiometric slabs in vacuum, at 0 K, with the film strained to the substrate. Indices are on the axes of each space group's standard setting. Each crystal was relaxed beforehand in r²SCAN+rVV10 in VASP. The learned potential PET-MAD ranked its faces and endings, and with D3 chose the arrangement, and but for magnetic metals and some other magnets set the film's thinning and inner displacements and each slab's far face, which DFT holds as they are. r²SCAN+rVV10 in our DFT code (PAW, 480 eV, dipole correction) relaxed up to 6 Å on each side of the interface, and the same atoms of each slab alone, for up to three pairs of endings. The values are those of the pair with the highest work of separation less the cost of its two cuts, which is the potential's less what the bare slabs gain in DFT. Band edges are those of the unstrained bulk crystals in HSE06, plus any spin–orbit shift from r²SCAN in VASP, lined up by the atoms' potentials in each slab's middle, and followed to the interface along any field there.", "check_against_measurements": {"summary": "The valence offsets were compared with published measurements on 103 pairs, whatever face was measured, and the conduction offsets on 40, many of them derived from measured gaps. They were 0.91 and 0.93 eV off (root mean square). Half of the valence offsets were within 0.38 eV, but 19 missed by over 1 eV, and the worst by 3.9 eV. Sorted afterwards, those with a face that is said to be made neutral by a partly filled plane, or with a warning of a field, did no better than predicting no change, and those with a gap of over 6 eV were about 1.2 eV off. The work and the dipole are unchecked. About a fifth of the library was added after this comparison: most of its magnets, ordered alloys and semimetals, every crystal of over 24 atoms, and those with Pr, Nd or a noble gas.", "properties": {"valence offset": {"bar": "missed, with a mean error in a change of 0.92 eV, against a bar of 0.35 and 1.76 for predicting no change", "least_change_taken_as_resolved": "0.95 eV"}, "conduction offset": {"bar": "missed, with a mean error in a change of 0.70 eV, against a bar of 0.35 and 1.42 for predicting no change", "least_change_taken_as_resolved": "0.95 eV"}}}, "known_limit": "Our DFT code often warns that a k-mesh, which is shifted off Γ, lacks the crystal's symmetry. For 107 bulk crystals with that warning, the HSE06 gaps were within 0.1 eV of VASP's. Its effect on the slabs is untested.", "warnings": ["Nothing tests how far the two crystals would react in time, or whether this interface could be grown. Other faces, endings or oxygen contents can give very different values."], "substrate": {"formula": "CaSO4", "space_group": "Cmcm", "lattice_lengths_A": [6.945, 6.18, 6.971], "face": "(001)", "cells_in_the_ending": 1, "outer_planes_before_relaxing": "O, CaSO₂ at 1.2 Å, O at 2.4 Å", "on_the_relaxed_bare_face": "each element's outermost atom lies at a depth of 0.0 Å for O, 1.1 Å for S and 1.2 Å for Ca", "hse06_gap_eV": 8.22, "r2scan_rvv10_gap_without_spin_orbit_coupling_eV": 6.95, "spin_orbit_coupling_included": false, "bare_ionisation_energy_eV": 8.57, "bare_electron_affinity_eV": 0.35}, "film": {"formula": "AgInSe2", "space_group": "I-42d", "lattice_lengths_A": [6.128, 6.128, 11.779], "face": "(103)", "cells_in_the_ending": 1, "outer_planes_before_relaxing": "Se, In at 0.4 Å, Se at 0.8 Å, In at 1.3 Å", "on_the_relaxed_bare_face": "each element's outermost atom lies at a depth of 0.0 Å for Se, 1.3 Å for In and 2.2 Å for Ag", "note": "The lattice lengths are the unstrained crystal's, and the bare levels the strained film's.", "hse06_gap_eV": 0.88, "r2scan_rvv10_gap_without_spin_orbit_coupling_eV": 0.36, "spin_orbit_coupling_included": true, "bare_ionisation_energy_eV": 6.3, "bare_electron_affinity_eV": 5.42}, "fit": "1 cell of AgInSe₂(103) on 3 of CaSO₄(001), with [010] along [010], in 64.4 Å² and 164 atoms; the film is strained by +0.9% and −4.6% in the plane and +1.7% along its normal", "values": {"valence_offset_eV": 2.74, "conduction_offset_eV": -4.59, "work_of_separation_J_per_m2": 0.27, "shortest_distance_across_A": 2.49, "interface_dipole_eV": 0.48, "alignment": "straddling (type I), with the lower conduction edge in AgInSe₂ and the higher valence edge in AgInSe₂"}, "standard_errors": {"valence_offset_eV": 0.11, "conduction_offset_eV": 0.11, "interface_dipole_eV": 0.24, "shortest_distance_across_A": 0.04}, "definitions": {"valence_offset_eV": "The film's valence edge less the substrate's.", "conduction_offset_eV": "The film's conduction edge less the substrate's.", "work_of_separation_J_per_m2": "The energy to part the interface into two relaxed slabs, with the film still strained.", "shortest_distance_across_A": "The shortest distance between an atom of the substrate and one of the film.", "interface_dipole_eV": "How far joining raises the film's levels against the substrate's, from where a common vacuum level puts them.", "standard_errors": "Rough allowances for tied endings, a field in a slab, charge in r²SCAN's bands or a semimetal's gap on the k-mesh. They aren't statistical, and leave out the method's own error."}, "search": ["the learned potential PET-MAD, with D3's dispersion, relaxed 32 placings of 2 pairs of endings, and has a work of separation of 0.29 J/m² for this one", "CaSO₄ ends, before relaxing and in one cell of its face, in O, CaSO₂ at 1.2 Å, O at 2.4 Å", "AgInSe₂ ends, before relaxing and in one cell of its face, in Se, In at 0.4 Å, Se at 0.8 Å, In at 1.3 Å"], "other_endings": ["in the same DFT with AgInSe₂ ending in Ag, Se at 0.4 Å, Ag at 0.8 Å, Se at 1.2 Å, which ranks 0.01 J/m² behind: valence offset +2.53 eV, conduction offset −4.80 eV, dipole −0.01 eV and work of separation 0.26 J/m², with a bare ionisation energy of 6.03 eV for AgInSe₂ and Ag–O nearest across (its joined cell's furthest atom, of Ag, moved 1.00 Å)", "another pair of endings ties with the first, in this ranking or in the potential's alone, so its values could have come first"], "bonding": "shortest distance across 2.49 Å (In–O, the film's atom first); contacts within 1.17 times their covalent radii and 0.7 Å of both atoms' shortest: Se–Ca 1.6 per nm² at 3.07 Å", "structure": {"cell_A": [[-4.108, 4.617, 0.0], [-5.728, -9.234, 0.0], [0.0, 0.0, 57.6]], "symbols": "O Ca S O O O O Ca S O O O O Ca S O O O O Ca S O O O O Ca S O O O O Ca S O O O O Ca S O O O O Ca S O O O O Ca S O O O O Ca S O O O O Ca S O O O O Ca S O O O O Ca S O O O O Ca S O O O O Ca S O O O O Ca S O O O O Ca S O O O O Ca S O O O Ag Se Ag Se In Se In Se Ag Se Ag Se In Se In Se Ag Se Ag Se In Se In Se Ag Se Ag Se In Se In Se Ag Se Ag Se In Se In Se Ag Se Ag Se In Se In Se Ag Se Ag Se In Se In Se", "substrate_atoms": 108, "positions_from_the_learned_potential_A": [[-5.44, 0.87, 6.67], [-4.05, -0.69, 7.9], [-1.94, -3.05, 7.8], [-3.43, -3.16, 7.79], [-1.66, -1.59, 7.79], [-5.51, 0.96, 9.05], [-3.8, -0.96, 10.16], [-5.26, 0.69, 11.34], [-3.21, -1.62, 11.35], [-1.74, -1.48, 11.36], [-3.52, -3.06, 11.35], [-3.81, -0.95, 12.53], [-5.49, 0.95, 13.65], [-4.03, -0.69, 14.83], [-1.97, -3.01, 14.83], [-3.44, -3.15, 14.83], [-1.66, -1.57, 14.83], [-5.49, 0.95, 16.01], [-3.81, -0.95, 17.14], [-5.26, 0.69, 18.32], [-3.22, -1.61, 18.32], [-1.75, -1.47, 18.32], [-3.53, -3.05, 18.32], [-3.81, -0.95, 19.5], [-5.49, 0.95, 20.63], [-4.05, -0.69, 21.8], [-1.97, -3.01, 21.81], [-3.44, -3.15, 21.81], [-1.67, -1.56, 21.81], [-5.49, 0.95, 23.0], [-3.87, -1.0, 24.1], [-5.27, 0.66, 25.33], [-3.22, -1.59, 25.3], [-1.75, -1.45, 25.2], [-3.5, -3.05, 25.36], [-3.76, -0.89, 26.47], [-0.79, 0.87, 6.67], [-3.51, 3.93, 7.9], [-1.4, 1.57, 7.8], [-2.89, 1.45, 7.79], [-6.85, -6.21, 7.79], [-0.86, 0.96, 9.05], [-3.26, 3.66, 10.16], [-6.34, -8.55, 11.34], [-2.67, 3.0, 11.35], [-6.93, -6.09, 11.36], [-2.98, 1.56, 11.35], [-3.27, 3.67, 12.53], [-0.84, 0.95, 13.65], [-3.49, 3.93, 14.83], [-1.43, 1.61, 14.83], [-2.9, 1.47, 14.83], [-6.85, -6.19, 14.83], [-0.84, 0.95, 16.01], [-3.27, 3.67, 17.14], [-0.61, 0.69, 18.32], [-2.68, 3.01, 18.32], [-6.94, -6.09, 18.32], [-2.99, 1.57, 18.32], [-3.27, 3.67, 19.5], [-0.84, 0.95, 20.63], [-3.51, 3.93, 21.76], [-7.16, -7.61, 21.79], [-2.9, 1.48, 21.81], [-6.85, -6.17, 21.8], [-6.57, -8.27, 22.98], [-8.93, -5.56, 24.06], [-0.6, 0.65, 25.19], [-2.67, 2.99, 25.26], [-6.94, -6.09, 25.37], [-2.95, 1.54, 25.24], [-3.36, 3.63, 26.42], [-5.98, -3.74, 6.67], [-4.59, -5.3, 7.9], [-6.59, -3.05, 7.8], [-8.08, -3.16, 7.79], [-6.31, -1.59, 7.79], [-6.05, -3.66, 9.05], [-4.34, -5.57, 10.16], [-5.8, -3.93, 11.34], [-7.86, -1.62, 11.35], [-6.39, -1.48, 11.36], [-8.17, -3.06, 11.35], [-4.35, -5.56, 12.53], [-6.03, -3.67, 13.65], [-4.57, -5.31, 14.83], [-6.62, -3.01, 14.83], [-8.09, -3.15, 14.83], [-6.31, -1.57, 14.83], [-6.03, -3.67, 16.01], [-4.35, -5.56, 17.14], [-5.8, -3.93, 18.32], [-7.87, -1.61, 18.32], [-6.4, -1.47, 18.32], [-8.17, -3.05, 18.32], [-4.35, -5.56, 19.5], [-6.03, -3.67, 20.63], [-4.56, -5.3, 21.82], [-6.62, -3.01, 21.81], [-8.1, -3.16, 21.81], [-6.32, -1.57, 21.82], [-6.04, -3.68, 23.0], [-4.32, -5.58, 24.16], [-5.77, -3.91, 25.28], [-7.92, -1.59, 25.41], [-6.44, -1.5, 25.46], [-8.24, -3.05, 25.4], [-4.44, -5.51, 26.54], [-5.84, -4.63, 49.95], [-8.05, -4.14, 50.93], [-2.61, 2.8, 49.71], [-5.1, 2.12, 50.37], [-5.52, 0.18, 48.9], [-3.84, -5.26, 48.61], [-8.53, -3.21, 48.61], [-1.26, 1.24, 48.11], [-1.32, -1.51, 47.98], [-4.06, -1.18, 47.29], [-4.77, -3.62, 46.7], [-7.32, -4.02, 46.44], [-7.64, -6.56, 46.04], [-4.48, 2.56, 45.59], [-4.95, 0.05, 45.16], [-3.38, -4.69, 44.7], [-7.89, -2.65, 44.33], [-6.37, -7.29, 43.9], [-0.96, -0.62, 43.49], [-3.57, -0.72, 43.11], [-3.99, -3.23, 42.65], [-6.53, -3.4, 42.23], [-7.0, -5.91, 41.8], [-3.81, 3.2, 41.34], [-4.21, 0.62, 40.96], [-2.69, -4.01, 40.54], [-7.12, -1.97, 40.12], [-5.62, -6.68, 39.75], [-0.31, 0.05, 39.28], [-2.85, -0.13, 38.86], [-3.32, -2.63, 38.44], [-5.86, -2.76, 37.98], [-6.26, -5.34, 37.6], [-8.85, -5.36, 37.18], [-3.44, 1.31, 36.76], [-6.05, 1.21, 36.38], [-6.47, -1.3, 35.92], [-4.9, -6.09, 35.5], [-5.38, -8.59, 35.08], [-2.18, 0.51, 34.61], [-2.58, -2.06, 34.24], [-5.17, -2.08, 33.82], [-5.56, -4.63, 33.38], [-8.17, -4.81, 32.98], [-2.88, 1.89, 32.55], [-5.41, 1.86, 32.1], [-5.78, -0.64, 31.7], [-4.23, -5.82, 31.45], [-8.88, -3.73, 30.66], [-1.64, 1.26, 30.36], [-1.89, -1.18, 29.64], [-4.62, -1.67, 29.65], [-5.35, -4.06, 30.04], [-7.43, -4.31, 28.57], [-3.13, 2.74, 28.66], [-5.21, 1.4, 28.33]], "relaxed_positions_A": [[-5.44, 0.87, 6.67], [-4.05, -0.69, 7.9], [-1.94, -3.05, 7.8], [-3.43, -3.16, 7.79], [-1.66, -1.59, 7.79], [-5.51, 0.96, 9.05], [-3.8, -0.96, 10.16], [-5.26, 0.69, 11.34], [-3.21, -1.62, 11.35], [-1.74, -1.48, 11.36], [-3.52, -3.06, 11.35], [-3.81, -0.95, 12.53], [-5.49, 0.95, 13.65], [-4.03, -0.69, 14.83], [-1.97, -3.01, 14.83], [-3.44, -3.15, 14.83], [-1.66, -1.57, 14.83], [-5.49, 0.95, 16.01], [-3.81, -0.95, 17.14], [-5.26, 0.69, 18.32], [-3.22, -1.61, 18.32], [-1.75, -1.47, 18.32], [-3.53, -3.05, 18.32], [-3.81, -0.95, 19.5], [-5.49, 0.95, 20.63], [-4.05, -0.69, 21.81], [-1.97, -3.01, 21.81], [-3.45, -3.15, 21.8], [-1.67, -1.56, 21.8], [-5.49, 0.95, 23.0], [-3.9, -1.0, 24.09], [-5.27, 0.67, 25.35], [-3.23, -1.58, 25.29], [-1.76, -1.45, 25.16], [-3.52, -3.04, 25.36], [-3.75, -0.87, 26.45], [-0.79, 0.87, 6.67], [-3.51, 3.93, 7.9], [-1.4, 1.57, 7.8], [-2.89, 1.45, 7.79], [-6.85, -6.21, 7.79], [-0.86, 0.96, 9.05], [-3.26, 3.66, 10.16], [-6.34, -8.55, 11.34], [-2.67, 3.0, 11.35], [-6.93, -6.09, 11.36], [-2.98, 1.56, 11.35], [-3.27, 3.67, 12.53], [-0.84, 0.95, 13.65], [-3.49, 3.93, 14.83], [-1.43, 1.61, 14.83], [-2.9, 1.47, 14.83], [-6.85, -6.19, 14.83], [-0.84, 0.95, 16.01], [-3.27, 3.67, 17.14], [-0.61, 0.69, 18.32], [-2.68, 3.01, 18.32], [-6.94, -6.09, 18.32], [-2.99, 1.57, 18.32], [-3.27, 3.67, 19.5], [-0.84, 0.95, 20.63], [-3.51, 3.93, 21.77], [-7.16, -7.61, 21.8], [-2.9, 1.48, 21.8], [-6.85, -6.17, 21.79], [-6.56, -8.27, 22.98], [-8.94, -5.55, 24.05], [-0.61, 0.65, 25.2], [-2.68, 3.0, 25.24], [-6.94, -6.09, 25.34], [-2.95, 1.55, 25.21], [-3.35, 3.63, 26.4], [-5.98, -3.74, 6.67], [-4.59, -5.3, 7.9], [-6.59, -3.05, 7.8], [-8.08, -3.16, 7.79], [-6.31, -1.59, 7.79], [-6.05, -3.66, 9.05], [-4.34, -5.57, 10.16], [-5.8, -3.93, 11.34], [-7.86, -1.62, 11.35], [-6.39, -1.48, 11.36], [-8.17, -3.06, 11.35], [-4.35, -5.56, 12.53], [-6.03, -3.67, 13.65], [-4.57, -5.31, 14.83], [-6.62, -3.01, 14.83], [-8.09, -3.15, 14.83], [-6.31, -1.57, 14.83], [-6.03, -3.67, 16.01], [-4.35, -5.56, 17.14], [-5.8, -3.93, 18.32], [-7.87, -1.61, 18.32], [-6.4, -1.47, 18.32], [-8.17, -3.05, 18.32], [-4.35, -5.56, 19.5], [-6.03, -3.67, 20.63], [-4.56, -5.3, 21.84], [-6.62, -3.01, 21.81], [-8.1, -3.15, 21.81], [-6.32, -1.57, 21.81], [-6.04, -3.68, 23.0], [-4.33, -5.56, 24.16], [-5.79, -3.9, 25.3], [-7.93, -1.58, 25.41], [-6.44, -1.48, 25.46], [-8.24, -3.03, 25.39], [-4.45, -5.51, 26.54], [-5.83, -4.6, 49.96], [-8.04, -4.11, 50.93], [-2.6, 2.82, 49.72], [-5.09, 2.14, 50.37], [-5.51, 0.2, 48.91], [-3.83, -5.23, 48.61], [-8.52, -3.18, 48.62], [-1.25, 1.27, 48.12], [-1.31, -1.49, 47.99], [-4.05, -1.16, 47.29], [-4.76, -3.6, 46.7], [-7.31, -4.0, 46.45], [-7.63, -6.54, 46.04], [-4.47, 2.58, 45.59], [-4.94, 0.08, 45.17], [-3.37, -4.66, 44.71], [-7.88, -2.62, 44.33], [-6.36, -7.26, 43.91], [-0.95, -0.6, 43.49], [-3.56, -0.7, 43.11], [-3.98, -3.2, 42.65], [-6.52, -3.38, 42.23], [-6.99, -5.88, 41.81], [-3.8, 3.23, 41.35], [-4.2, 0.65, 40.97], [-2.68, -3.99, 40.55], [-7.11, -1.94, 40.13], [-5.61, -6.66, 39.75], [-0.3, 0.07, 39.29], [-2.84, -0.11, 38.87], [-3.31, -2.61, 38.44], [-5.85, -2.74, 37.98], [-6.25, -5.31, 37.61], [-8.84, -5.33, 37.18], [-3.43, 1.33, 36.77], [-6.04, 1.23, 36.39], [-6.46, -1.27, 35.93], [-4.89, -6.07, 35.51], [-5.36, -8.57, 35.08], [-2.17, 0.54, 34.62], [-2.57, -2.04, 34.24], [-5.16, -2.06, 33.82], [-5.53, -4.61, 33.39], [-8.15, -4.8, 32.99], [-2.87, 1.91, 32.55], [-5.41, 1.88, 32.1], [-5.78, -0.63, 31.7], [-4.23, -5.81, 31.46], [-8.86, -3.73, 30.67], [-1.62, 1.24, 30.36], [-2.05, -1.23, 29.72], [-4.72, -1.64, 29.58], [-5.34, -4.06, 30.05], [-7.42, -4.32, 28.57], [-3.12, 2.74, 28.72], [-5.2, 1.48, 28.3]], "largest_force_eV_per_A": 0.073}, "run_times": ["structure search with the learned potential PET-MAD and D3 (164 atoms): 472 s on 16 vCPUs (Intel Xeon).", "r²SCAN+rVV10 potentials and edges of a bulk crystal in our DFT code, 2 runs (8 to 12 atoms): 5 to 7 s each on 16 vCPUs (AMD EPYC).", "HSE06 band edges of a bulk crystal in our DFT code, 2 runs (8 to 12 atoms): 8 to 14 s each on 16 vCPUs (AMD EPYC).", "r²SCAN+rVV10 relaxation of a slab in our DFT code, 5 runs (56 to 164 atoms): 117 to 1,820 s each on 16 vCPUs (Intel Xeon).", "r²SCAN+rVV10 single point of a slab in our DFT code, 5 runs (56 to 164 atoms): 54 to 349 s each on 16 vCPUs (Intel Xeon)."]}